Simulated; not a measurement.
{"material": "P4mm BaTiO₃(210) on P2₁/c As₂Se₃(010)", "family": "junctions of semiconductors and insulators", "design": {"substrate": "As2Se3", "film": "BaTiO3", "fit": 1}, "method": "One abrupt interface between two stoichiometric slabs in vacuum, at 0 K, with the film strained to the substrate. The bulk runs that line the slabs up are on that build too, but HSE06's edges are from an earlier one, and keep the places that they have there against the middle of r²SCAN+rVV10's gap. Indices are on the axes of each space group's standard setting. Each crystal was relaxed beforehand in r²SCAN+rVV10 in VASP. The learned potential PET-MAD ranked its faces and endings, and with D3 chose the arrangement, and but for magnetic metals and some other magnets set the film's thinning and inner displacements and each slab's far face, which DFT at first holds as they are. On earlier builds of our DFT code (PAW, 480 eV, dipole correction), r²SCAN+rVV10 first relaxed up to 6 Å on each side of the interface, and the same atoms of each slab alone, for up to three pairs of endings. The reported pair is the one that then had the highest work of separation less the cost of its two cuts, which is the potential's. Our DFT code's own optimiser moved every atom of the film, in the joined cell and alone, and the substrate's outer layers in the joined cell. The bare substrate stayed as it was. Band edges are those of the unstrained bulk crystals in HSE06, plus any spin–orbit shift, lined up by the atoms' potentials in each slab's middle, and followed to the interface along any field there. The spin–orbit shifts of As₂Se₃ and BaTiO₃ are from r²SCAN in VASP.", "check_against_measurements": {"summary": "The valence offsets were compared with published measurements on 103 pairs, whatever face was measured, and the conduction offsets on 40, many of them derived from measured gaps. They were 0.91 and 0.93 eV off (root mean square). Half of the valence offsets were within 0.38 eV, but 19 missed by over 1 eV, and the worst by 3.9 eV. Sorted afterwards, those with a face that is said to be made neutral by a partly filled plane, or with a warning of a field, did no better than predicting no change, and those with a gap of over 6 eV were about 1.2 eV off. The work and the dipole are unchecked. About a fifth of the library was added after this comparison: most of its magnets, ordered alloys and semimetals, every crystal of over 24 atoms, and those with Pr, Nd or a noble gas.", "properties": {"valence offset": {"bar": "missed, with a mean error in a change of 0.92 eV, against a bar of 0.35 and 1.76 for predicting no change", "least_change_taken_as_resolved": "0.95 eV"}, "conduction offset": {"bar": "missed, with a mean error in a change of 0.70 eV, against a bar of 0.35 and 1.42 for predicting no change", "least_change_taken_as_resolved": "0.95 eV"}}}, "warnings": ["Nothing tests how far the two crystals would react in time, or whether this interface could be grown. Other faces, endings or oxygen contents can give very different values."], "caution": "Some of these results are doubtful; see the notes after them.", "substrate": {"formula": "As2Se3", "space_group": "P2_1/c", "lattice_lengths_A": [4.306, 9.982, 12.828], "face": "(010)", "cells_in_the_ending": 1, "outer_planes_before_relaxing": "Se₂, As₂Se at 1.0 Å, As₂Se at 2.2 Å, Se₂ at 3.0 Å", "on_the_relaxed_bare_face": "each element's outermost atom lies at a depth of 0.0 Å for Se and 0.8 Å for As", "hse06_gap_eV": 1.95, "r2scan_rvv10_gap_without_spin_orbit_coupling_eV": 1.49, "spin_orbit_coupling_included": true, "bare_ionisation_energy_eV": 5.65, "bare_electron_affinity_eV": 3.7}, "film": {"formula": "BaTiO3", "space_group": "P4mm", "lattice_lengths_A": [3.976, 3.976, 4.038], "face": "(210)", "cells_in_the_ending": 1, "outer_planes_before_relaxing": "BaO, TiO₂ at 0.9 Å, BaO at 1.8 Å, TiO₂ at 2.7 Å", "on_the_relaxed_bare_face": "each element's outermost atom lies at a depth of 0.0 Å for O, 0.2 Å for Ba and 1.1 Å for Ti", "note": "The lattice lengths are the unstrained crystal's, and the bare levels the strained film's.", "hse06_gap_eV": 3.28, "r2scan_rvv10_gap_without_spin_orbit_coupling_eV": 2.21, "spin_orbit_coupling_included": true, "bare_ionisation_energy_eV": null, "bare_electron_affinity_eV": null}, "fit": "3 cells of BaTiO₃(210) on 2 of As₂Se₃(010), with [1-20] along [100], in 104.4 Å² and 265 atoms; the film is strained by +0.1% and −3.2% in the plane, and started at +1.8% along its normal", "values": {"valence_offset_eV": null, "conduction_offset_eV": null, "work_of_separation_J_per_m2": null, "shortest_distance_across_A": 1.76, "interface_dipole_eV": null, "alignment": null}, "standard_errors": {}, "definitions": {"valence_offset_eV": "The film's valence edge less the substrate's.", "conduction_offset_eV": "The film's conduction edge less the substrate's.", "work_of_separation_J_per_m2": "The energy to part the interface into two relaxed slabs, with the film still strained.", "shortest_distance_across_A": "The shortest distance between an atom of the substrate and one of the film.", "interface_dipole_eV": "How far joining raises the film's levels against the substrate's, from where a common vacuum level puts them."}, "search": ["As₂Se₃ ends, before relaxing and in one cell of its face, in Se₂, As₂Se at 1.0 Å, As₂Se at 2.2 Å, Se₂ at 3.0 Å", "BaTiO₃ ends, before relaxing and in one cell of its face, in BaO, TiO₂ at 0.9 Å, BaO at 1.8 Å, TiO₂ at 2.7 Å"], "other_endings": null, "bonding": "shortest distance across 1.76 Å (O–As, the film's atom first); contacts within 1.17 times their covalent radii and 0.7 Å of both atoms' shortest: O–As 1.0 per nm² at 1.76 Å, Ba–Se 5.7 per nm² at 3.23–3.69 Å, Ba–As 1.9 per nm² at 3.45–3.54 Å", "structure": {"cell_A": [[8.613, 0.0, 0.0], [-0.109, 12.122, 0.0], [0.0, 0.0, 57.6]], "symbols": "Se Se As As Se Se As As Se Se Se Se As As Se Se As As Se Se Se Se As As Se Se As As Se Se Se Se As As Se Se As As Se Se Se Se As As Se Se As As Se Se Se Se As As Se Se As As Se Se Se Se As As Se Se As As Se Se Se Se As As Se Se As As Se Se Se Se As As Se Se As As Se Se Se Se As As Se Se As As Se Se Ti O O Ba O Ti O O Ba O Ti O O Ba O Ti O O Ba O Ti O O Ba O Ti O O Ba O Ti O O Ba O Ti O O Ba O Ti O O Ba O Ti O O Ba O Ti O O Ba O Ti O O Ba O Ti O O Ba O Ti O O Ba O Ti O O Ba O Ti O O Ba O Ti O O Ba O Ti O O Ba O Ti O O Ba O Ti O O Ba O Ti O O Ba O Ti O O Ba O Ti O O Ba O Ti O O Ba O Ti O O Ba O Ti O O Ba O Ti O O Ba O Ti O O Ba O Ti O O Ba O Ti O O Ba O Ti O O Ba O Ti O O Ba O Ti O O Ba O", "substrate_atoms": 100, "positions_from_the_learned_potential_A": [[2.31, 10.37, 6.58], [2.38, 4.96, 6.74], [3.85, 12.05, 7.43], [3.94, 3.3, 7.58], [0.33, 7.64, 7.63], [2.53, 1.57, 8.57], [1.75, 9.35, 8.67], [1.75, 6.02, 8.79], [0.17, 11.0, 9.49], [0.22, 4.33, 9.67], [4.12, 7.92, 11.57], [4.18, 1.18, 11.85], [2.62, 6.2, 12.42], [2.61, 2.86, 12.63], [1.81, 10.65, 12.68], [4.01, 4.59, 13.64], [0.4, 8.92, 13.69], [0.52, 0.13, 13.91], [1.97, 7.25, 14.47], [2.02, 1.86, 14.75], [2.17, 10.26, 16.56], [2.23, 4.88, 16.84], [3.68, 11.99, 17.41], [3.8, 3.2, 17.63], [0.18, 7.53, 17.67], [2.39, 1.47, 18.63], [1.59, 9.26, 18.68], [1.58, 5.93, 18.9], [0.02, 10.94, 19.46], [0.07, 4.2, 19.74], [4.12, 7.92, 21.55], [4.18, 1.18, 21.84], [2.62, 6.2, 22.4], [2.61, 2.86, 22.62], [1.81, 10.65, 22.66], [4.01, 4.59, 23.62], [0.4, 8.92, 23.67], [0.52, 0.13, 23.89], [1.97, 7.25, 24.45], [2.02, 1.86, 24.74], [2.28, 10.01, 27.06], [2.33, 5.11, 27.14], [3.81, 11.88, 27.42], [3.9, 3.28, 27.45], [0.39, 7.54, 29.13], [2.64, 1.49, 28.55], [1.9, 9.46, 29.42], [1.95, 5.65, 29.5], [0.26, 11.26, 29.64], [0.32, 3.84, 29.7], [6.62, 10.37, 6.58], [6.69, 4.96, 6.74], [8.16, 12.05, 7.43], [8.25, 3.3, 7.58], [4.64, 7.64, 7.63], [6.84, 1.57, 8.57], [6.05, 9.35, 8.67], [6.05, 6.02, 8.79], [4.48, 11.0, 9.49], [4.52, 4.33, 9.67], [8.43, 7.92, 11.57], [8.48, 1.18, 11.85], [6.92, 6.2, 12.42], [6.91, 2.86, 12.63], [6.11, 10.65, 12.68], [8.32, 4.59, 13.64], [4.71, 8.92, 13.69], [4.82, 0.13, 13.91], [6.28, 7.25, 14.47], [6.33, 1.86, 14.75], [6.48, 10.26, 16.56], [6.53, 4.88, 16.84], [7.99, 11.99, 17.41], [8.1, 3.2, 17.63], [4.49, 7.53, 17.67], [6.7, 1.47, 18.63], [5.9, 9.26, 18.68], [5.89, 5.93, 18.9], [4.33, 10.94, 19.46], [4.38, 4.2, 19.74], [8.43, 7.92, 21.55], [8.48, 1.18, 21.84], [6.92, 6.2, 22.4], [6.91, 2.86, 22.62], [6.11, 10.65, 22.66], [8.32, 4.59, 23.62], [4.71, 8.92, 23.67], [4.82, 0.13, 23.89], [6.28, 7.25, 24.45], [6.33, 1.86, 24.74], [6.8, 10.19, 26.56], [6.87, 4.99, 26.68], [8.25, 11.94, 27.37], [8.35, 3.22, 27.42], [4.52, 7.56, 27.83], [6.83, 1.49, 28.32], [6.07, 9.26, 28.64], [6.07, 5.88, 28.74], [4.71, 11.04, 29.52], [4.74, 4.06, 29.59], [1.4, 7.57, 50.58], [1.12, 9.43, 51.02], [5.71, 7.52, 50.51], [7.2, 5.53, 49.91], [2.94, 7.49, 49.81], [4.77, 7.61, 49.03], [4.69, 9.47, 48.85], [0.36, 7.5, 49.16], [2.19, 5.53, 47.93], [6.43, 7.46, 47.97], [8.03, 7.62, 47.01], [8.12, 9.47, 47.16], [3.75, 7.5, 47.02], [5.46, 5.54, 46.23], [1.19, 7.47, 46.21], [2.86, 7.62, 45.23], [2.93, 9.48, 45.3], [7.25, 7.51, 45.35], [0.33, 5.54, 44.37], [4.67, 7.49, 44.41], [6.3, 7.62, 43.42], [6.37, 9.48, 43.49], [2.08, 7.51, 43.54], [3.78, 5.54, 42.56], [8.11, 7.49, 42.6], [1.14, 7.62, 41.61], [1.2, 9.48, 41.68], [5.53, 7.51, 41.72], [7.22, 5.54, 40.74], [2.95, 7.49, 40.79], [4.58, 7.62, 39.8], [4.65, 9.48, 39.87], [0.36, 7.51, 39.91], [2.06, 5.54, 38.93], [6.39, 7.49, 38.98], [8.03, 7.62, 37.99], [8.09, 9.48, 38.06], [3.8, 7.51, 38.1], [5.5, 5.54, 37.12], [1.21, 7.48, 37.16], [2.9, 7.65, 36.23], [2.88, 9.47, 36.24], [7.23, 7.52, 36.3], [0.28, 5.55, 35.37], [4.6, 7.47, 35.39], [6.24, 7.61, 34.36], [6.27, 9.5, 34.44], [2.03, 7.52, 34.47], [3.76, 5.54, 33.23], [7.97, 7.49, 33.47], [1.25, 7.6, 32.79], [0.97, 9.49, 32.64], [5.48, 7.53, 32.71], [7.13, 5.56, 31.88], [2.65, 7.5, 31.75], [1.37, 11.61, 50.58], [1.2, 1.35, 51.02], [5.67, 11.56, 50.51], [7.16, 9.57, 49.91], [2.9, 11.54, 49.81], [4.73, 11.65, 49.03], [4.76, 1.39, 48.85], [0.32, 11.54, 49.16], [2.15, 9.57, 47.93], [6.4, 11.5, 47.97], [7.99, 11.66, 47.01], [8.2, 1.39, 47.16], [3.72, 11.54, 47.02], [5.43, 9.58, 46.23], [1.15, 11.51, 46.21], [2.82, 11.66, 45.23], [3.0, 1.4, 45.3], [7.21, 11.55, 45.35], [0.3, 9.58, 44.37], [4.63, 11.53, 44.41], [6.27, 11.66, 43.42], [6.44, 1.4, 43.49], [2.04, 11.55, 43.54], [3.74, 9.58, 42.56], [8.08, 11.53, 42.6], [1.1, 11.66, 41.61], [1.28, 1.4, 41.68], [5.49, 11.55, 41.72], [7.19, 9.58, 40.74], [2.91, 11.53, 40.79], [4.54, 11.66, 39.8], [4.72, 1.4, 39.87], [0.32, 11.55, 39.91], [2.02, 9.58, 38.93], [6.35, 11.53, 38.98], [7.99, 11.66, 37.99], [8.17, 1.4, 38.06], [3.77, 11.55, 38.1], [5.47, 9.59, 37.12], [1.17, 11.52, 37.17], [2.86, 11.69, 36.22], [2.95, 1.39, 36.24], [7.2, 11.56, 36.3], [0.24, 9.59, 35.36], [4.55, 11.52, 35.37], [6.21, 11.65, 34.33], [6.36, 1.42, 34.44], [1.96, 11.57, 34.49], [3.71, 9.61, 33.21], [7.92, 11.51, 33.43], [1.19, 11.69, 32.8], [1.02, 1.44, 32.69], [5.44, 11.58, 32.7], [7.1, 9.53, 31.85], [2.59, 11.55, 31.79], [1.44, 3.53, 50.58], [1.16, 5.39, 51.02], [5.75, 3.48, 50.51], [7.23, 1.49, 49.91], [2.98, 3.45, 49.81], [4.81, 3.57, 49.03], [4.72, 5.43, 48.85], [0.4, 3.46, 49.16], [2.22, 1.48, 47.93], [6.47, 3.42, 47.97], [8.06, 3.58, 47.01], [8.16, 5.43, 47.16], [3.79, 3.46, 47.02], [5.5, 1.5, 46.23], [1.23, 3.43, 46.21], [2.89, 3.58, 45.23], [2.96, 5.44, 45.3], [7.29, 3.47, 45.35], [0.37, 1.5, 44.37], [4.71, 3.45, 44.41], [6.34, 3.58, 43.42], [6.41, 5.44, 43.49], [2.12, 3.47, 43.54], [3.82, 1.5, 42.56], [8.15, 3.45, 42.6], [1.17, 3.58, 41.61], [1.24, 5.44, 41.68], [5.56, 3.47, 41.72], [7.26, 1.5, 40.74], [2.98, 3.45, 40.79], [4.62, 3.58, 39.8], [4.68, 5.44, 39.87], [0.4, 3.47, 39.91], [2.09, 1.5, 38.93], [6.43, 3.45, 38.98], [8.06, 3.58, 37.99], [8.13, 5.44, 38.06], [3.84, 3.47, 38.1], [5.54, 1.5, 37.12], [1.25, 3.44, 37.17], [2.94, 3.61, 36.23], [2.92, 5.43, 36.25], [7.27, 3.48, 36.3], [0.31, 1.51, 35.37], [4.62, 3.43, 35.38], [6.29, 3.55, 34.34], [6.3, 5.46, 34.45], [2.03, 3.49, 34.5], [3.79, 1.51, 33.27], [7.99, 3.45, 33.45], [1.27, 3.55, 32.8], [1.01, 5.48, 32.65], [5.51, 3.47, 32.71], [7.14, 1.49, 31.75], [2.69, 3.46, 31.82]], "relaxed_positions_A": [[2.31, 10.37, 6.58], [2.38, 4.96, 6.74], [3.85, 12.05, 7.43], [3.94, 3.3, 7.58], [0.33, 7.64, 7.63], [2.53, 1.57, 8.57], [1.75, 9.35, 8.67], [1.75, 6.02, 8.79], [0.17, 11.0, 9.49], [0.22, 4.33, 9.67], [4.12, 7.92, 11.57], [4.18, 1.18, 11.85], [2.62, 6.2, 12.42], [2.61, 2.86, 12.63], [1.81, 10.65, 12.68], [4.01, 4.59, 13.64], [0.4, 8.92, 13.69], [0.52, 0.13, 13.91], [1.97, 7.25, 14.47], [2.02, 1.86, 14.75], [2.17, 10.26, 16.56], [2.23, 4.88, 16.84], [3.68, 11.99, 17.41], [3.8, 3.2, 17.63], [0.18, 7.53, 17.67], [2.39, 1.47, 18.63], [1.59, 9.26, 18.68], [1.58, 5.93, 18.9], [0.02, 10.94, 19.46], [0.07, 4.2, 19.74], [4.12, 7.92, 21.55], [4.18, 1.18, 21.84], [2.62, 6.2, 22.4], [2.61, 2.86, 22.62], [1.81, 10.65, 22.66], [4.01, 4.59, 23.62], [0.4, 8.92, 23.67], [0.52, 0.13, 23.89], [1.97, 7.25, 24.45], [2.02, 1.86, 24.74], [2.15, 10.03, 26.92], [2.07, 4.84, 26.82], [3.66, 11.88, 27.39], [3.69, 3.22, 27.37], [0.2, 7.55, 29.01], [2.44, 1.45, 28.52], [1.77, 9.38, 29.29], [1.93, 5.9, 29.8], [0.16, 11.15, 29.7], [0.39, 3.91, 29.83], [6.62, 10.37, 6.58], [6.69, 4.96, 6.74], [8.16, 12.05, 7.43], [8.25, 3.3, 7.58], [4.64, 7.64, 7.63], [6.84, 1.57, 8.57], [6.05, 9.35, 8.67], [6.05, 6.02, 8.79], [4.48, 11.0, 9.49], [4.52, 4.33, 9.67], [8.43, 7.92, 11.57], [8.48, 1.18, 11.85], [6.92, 6.2, 12.42], [6.91, 2.86, 12.63], [6.11, 10.65, 12.68], [8.32, 4.59, 13.64], [4.71, 8.92, 13.69], [4.82, 0.13, 13.91], [6.28, 7.25, 14.47], [6.33, 1.86, 14.75], [6.48, 10.26, 16.56], [6.53, 4.88, 16.84], [7.99, 11.99, 17.41], [8.1, 3.2, 17.63], [4.49, 7.53, 17.67], [6.7, 1.47, 18.63], [5.9, 9.26, 18.68], [5.89, 5.93, 18.9], [4.33, 10.94, 19.46], [4.38, 4.2, 19.74], [8.43, 7.92, 21.55], [8.48, 1.18, 21.84], [6.92, 6.2, 22.4], [6.91, 2.86, 22.62], [6.11, 10.65, 22.66], [8.32, 4.59, 23.62], [4.71, 8.92, 23.67], [4.82, 0.13, 23.89], [6.28, 7.25, 24.45], [6.33, 1.86, 24.74], [6.61, 10.19, 26.66], [6.84, 5.03, 26.87], [8.05, 12.01, 27.55], [8.57, 3.44, 27.53], [4.44, 7.49, 27.87], [6.75, 1.52, 28.57], [5.88, 9.28, 28.71], [5.92, 5.83, 28.91], [4.39, 11.01, 29.52], [4.44, 4.03, 29.57], [1.08, 6.4, 50.71], [0.81, 8.23, 51.14], [5.39, 6.35, 50.66], [6.9, 4.34, 50.0], [2.61, 6.31, 49.91], [4.46, 6.42, 49.2], [4.35, 8.3, 48.95], [0.03, 6.32, 49.29], [1.82, 4.35, 48.08], [6.09, 6.29, 48.08], [7.68, 6.44, 47.09], [7.77, 8.29, 47.27], [3.41, 6.33, 47.09], [5.15, 4.35, 46.33], [0.85, 6.29, 46.34], [2.59, 6.42, 45.45], [2.52, 8.3, 45.37], [6.89, 6.34, 45.42], [-0.0, 4.36, 44.47], [4.28, 6.3, 44.46], [5.94, 6.46, 43.53], [5.97, 8.29, 43.59], [1.65, 6.33, 43.53], [3.38, 4.36, 42.7], [7.68, 6.3, 42.68], [0.8, 6.44, 41.81], [0.78, 8.3, 41.77], [5.11, 6.34, 41.78], [6.85, 4.36, 40.86], [2.52, 6.3, 40.86], [4.22, 6.46, 40.0], [4.21, 8.29, 39.98], [-0.08, 6.33, 39.96], [1.63, 4.36, 39.1], [5.93, 6.31, 39.08], [7.63, 6.44, 38.17], [7.64, 8.3, 38.19], [3.35, 6.34, 38.16], [5.1, 4.36, 37.25], [0.77, 6.3, 37.25], [2.5, 6.46, 36.46], [2.45, 8.29, 36.35], [6.8, 6.34, 36.4], [-0.14, 4.34, 35.53], [4.17, 6.3, 35.48], [5.78, 6.43, 34.53], [5.87, 8.31, 34.56], [1.64, 6.32, 34.52], [3.34, 4.33, 33.44], [7.56, 6.28, 33.55], [0.71, 6.37, 33.0], [0.56, 8.21, 32.8], [5.04, 6.35, 32.84], [6.65, 4.29, 32.02], [2.02, 6.21, 31.53], [1.05, 10.45, 50.72], [0.88, 0.15, 51.14], [5.36, 10.39, 50.66], [6.86, 8.38, 50.0], [2.58, 10.35, 49.91], [4.43, 10.46, 49.2], [4.43, 0.22, 48.95], [-0.0, 10.36, 49.3], [1.79, 8.39, 48.08], [6.05, 10.33, 48.08], [7.65, 10.48, 47.09], [7.85, 0.21, 47.27], [3.38, 10.37, 47.09], [5.11, 8.4, 46.33], [0.81, 10.33, 46.35], [2.55, 10.47, 45.45], [2.6, 0.22, 45.37], [6.85, 10.38, 45.43], [-0.04, 8.41, 44.47], [4.24, 10.34, 44.47], [5.9, 10.5, 43.51], [6.04, 0.22, 43.59], [1.62, 10.37, 43.54], [3.35, 8.41, 42.7], [7.65, 10.34, 42.69], [0.76, 10.48, 41.8], [0.85, 0.22, 41.78], [5.07, 10.38, 41.79], [6.82, 8.41, 40.86], [2.49, 10.34, 40.87], [4.18, 10.5, 39.97], [4.29, 0.21, 39.98], [-0.11, 10.37, 39.99], [1.6, 8.41, 39.1], [5.9, 10.34, 39.09], [7.61, 10.48, 38.16], [7.71, 0.22, 38.2], [3.33, 10.37, 38.17], [5.06, 8.41, 37.25], [0.74, 10.34, 37.28], [2.47, 10.51, 36.42], [2.53, 0.21, 36.37], [6.78, 10.37, 36.41], [-0.18, 8.41, 35.52], [4.13, 10.32, 35.46], [5.79, 10.45, 34.48], [5.95, 0.21, 34.56], [1.55, 10.38, 34.59], [3.26, 8.44, 33.44], [7.51, 10.29, 33.5], [0.74, 10.53, 32.96], [0.62, 0.28, 32.85], [5.02, 10.36, 32.82], [6.7, 8.36, 31.92], [2.06, 10.27, 31.84], [1.12, 2.37, 50.72], [0.84, 4.2, 51.14], [5.43, 2.31, 50.66], [6.93, 0.3, 50.0], [2.65, 2.28, 49.91], [4.5, 2.38, 49.2], [4.39, 4.26, 48.95], [0.07, 2.28, 49.3], [1.86, 0.31, 48.08], [6.13, 2.25, 48.08], [7.72, 2.4, 47.09], [7.81, 4.26, 47.27], [3.45, 2.29, 47.09], [5.19, 0.31, 46.33], [0.88, 2.25, 46.35], [2.63, 2.38, 45.45], [2.56, 4.26, 45.37], [6.93, 2.3, 45.43], [0.03, 0.32, 44.47], [4.32, 2.26, 44.47], [5.98, 2.42, 43.51], [6.01, 4.26, 43.59], [1.69, 2.29, 43.54], [3.42, 0.32, 42.7], [7.72, 2.26, 42.69], [0.84, 2.4, 41.81], [0.81, 4.26, 41.77], [5.15, 2.3, 41.8], [6.89, 0.33, 40.86], [2.56, 2.26, 40.87], [4.25, 2.42, 39.95], [4.25, 4.26, 39.98], [-0.05, 2.29, 39.99], [1.67, 0.33, 39.1], [5.97, 2.26, 39.1], [7.69, 2.4, 38.18], [7.68, 4.26, 38.19], [3.4, 2.29, 38.19], [5.14, 0.32, 37.25], [0.81, 2.26, 37.3], [2.54, 2.43, 36.41], [2.5, 4.26, 36.36], [6.84, 2.28, 36.42], [-0.1, 0.33, 35.53], [4.2, 2.24, 35.5], [5.89, 2.37, 34.52], [5.89, 4.28, 34.59], [1.61, 2.3, 34.64], [3.37, 0.33, 33.4], [7.57, 2.27, 33.57], [0.87, 2.37, 32.96], [0.6, 4.3, 32.84], [5.09, 2.28, 32.87], [6.69, 0.34, 31.91], [2.29, 2.29, 31.99]], "largest_force_eV_per_A": 0.029}, "notes_on_the_results": {"warnings": ["In the slab of BaTiO₃, the elements' potentials have shifted from the bulk's by amounts that differ by 0.27 eV, and their mean places its edges.", "The joined cell has rearranged, moving an atom of Se in As₂Se₃ by 1.4 Å, and another search could end elsewhere.", "The film is thin, and has vacuum above it, so one under an electrode could keep more polarisation. Where the cell is wide enough, it may have lost its field by splitting into columns that are polarised in opposite directions, in a pattern that depends on the cell and can differ between the joined cell and the film alone. The comparison with measurements had nearly rigid films, and doesn't test a freed one.", "The pairs of endings were ranked with nearly rigid films, and another could come first if its film were freed too. The standard errors don't allow for that, or for a tie.", "Only the first pair of endings had its film freed, so the others' values aren't given.", "Another pair of endings tied with the first, in that ranking or in the potential's alone."], "why_null": "Values of bare_ionisation_energy_eV, bare_electron_affinity_eV, valence_offset_eV, conduction_offset_eV, work_of_separation_J_per_m2, interface_dipole_eV, alignment and other_endings that aren't known to be sound are left out."}, "run_times": ["structure search with the learned potential PET-MAD and D3 (265 atoms): 900 s on 16 vCPUs (AMD EPYC).", "r²SCAN+rVV10 potentials and edges of a bulk crystal in our DFT code, 2 runs (5 to 20 atoms): 7 s each on 16 vCPUs (AMD EPYC, Intel Xeon).", "HSE06 band edges of a bulk crystal in our DFT code, 2 runs (5 to 20 atoms): 14 to 35 s each on 16 vCPUs (AMD EPYC, Intel Xeon).", "r²SCAN+rVV10 relaxation of a slab in our DFT code, 5 runs (100 to 265 atoms): 118 to 2,512 s each on 16 vCPUs (AMD EPYC).", "r²SCAN+rVV10 single point of a slab in our DFT code, 2 runs (265 atoms): 734 to 1,008 s each on 60 vCPUs (AMD EPYC).", "r²SCAN+rVV10 single point of a slab in our DFT code, 3 runs (100 to 165 atoms): 109 to 146 s each on 16 vCPUs (AMD EPYC).", "r²SCAN+rVV10 single point of a slab in our DFT code, 2 runs (265 atoms): 649 to 1,718 s each on 32 vCPUs (Intel Xeon).", "r²SCAN+rVV10 single point of a slab in our DFT code (100 atoms): 490 s on 8 vCPUs (Intel Xeon).", "r²SCAN+rVV10 single point of a slab in our DFT code, 2 runs (165 atoms): 114 to 895 s each on 16 vCPUs (AMD EPYC, Intel Xeon).", "potentials and band edges of a bulk crystal in our DFT code, in r²SCAN+rVV10, 2 runs (5 to 20 atoms): 9 to 21 s each on 16 vCPUs (AMD EPYC, Intel Xeon).", "r²SCAN+rVV10 relaxation of a slab in our DFT code, by its own optimiser, 2 runs (165 to 265 atoms): 319 to 2,948 s each on 32 vCPUs (Intel Xeon).", "HSE06 band edges of As₂Se₃, at listed points and over the zone, in our DFT code (20 atoms): 42 s on 16 vCPUs (Intel Xeon).", "HSE06 band edges of BaTiO₃, at listed points and over the zone, in our DFT code (5 atoms): 11 s on 16 vCPUs (AMD EPYC)."]}